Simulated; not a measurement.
{"title": "Diffusion of Mg through IrSi, as an interstitial", "series": ["Guests in IrSi, between the sites", "Mg in silicides, between the sites"], "method": "Plane-wave PAW DFT in our DFT code, in a neutral periodic cell of the ideal crystal, of fixed size, at 0 K, with no zero-point energy or spin–orbit coupling. The learned potential PET-OMat-S 1.0 proposed starting structures, and gives none of the values. r²SCAN relaxed them with quicker settings: a 2×2×2 k-mesh, a smearing of 0.2 eV, coarser grids, larger cores for a host's late metals, and plane waves that fade out around 390 eV. r²SCAN's energies are single points at those structures, on a 6×6×5 mesh (interpolated from a coarser one) with that cutoff at 570 eV and a search for lower electronic and magnetic states, and are extrapolated from a smearing of 0.1 eV to none. PBEsol, RPBE and optB86b-vdW gave single points on the coarse mesh, with spin only where r²SCAN has moments and with those structures stretched to each one's own lattice, and take r²SCAN's correction for the mesh.", "search": "The potential found 25 forms and tried 63 paths between them. r²SCAN then made 22 relaxations, screened the saddles that could matter by single points, and made 11 climbing-image elastic bands, from bent starts. No saddle's vibrations were calculated. The search lets the guest push out a host atom that stays near, but adds no other defect to the ideal crystal. This is diffusion through the perfect lattice, while in a real film grain boundaries are often much faster.", "definitions": "The migration barrier is the highest saddle of the lowest path found on which the guest can travel without end, over the defect's lowest form. The highest saddle over the guest's own element is the solution energy plus the barrier. The guest comes from hexagonal close-packed Mg. A relaxation volume is by how much the defect would swell the crystal at a fixed shape (which the bulk modulus also assumes), and directions are on the conventional cell's three axes.", "known_errors": "Interstitials' barriers in compounds haven't been checked against measurements. In tests, a final mesh 1.6 times as dense moved 9 barriers by 0.01 eV on average (0.4% of their size, and 0.03 eV at most), and 21 vacancies' formation energies by 0.03 eV on average (1.4% of their size, and 0.13 eV at most). Cells of twice the size moved 14 barriers by 0.09 eV on average (3.0% of their size, and 0.39 eV at most), and 12 vacancies' formation energies by 0.07 eV on average (2.3% of their size, and 0.29 eV at most). VASP in our DFT code's place moved 7 barriers by 0.01 eV on average (0.3% of their size, and 0.02 eV at most), and 4 vacancies' formation energies by 0.01 eV on average (0.3% of their size, and 0.02 eV at most). The search can miss a lower path or form. Of 53 routes that a test searched again, twice as hard and with other potentials, 4 ended with a saddle or a resting form over 0.1 eV lower, and 2 with one that much higher, by up to 23% of the barrier. ", "host": {"name": "IrSi", "structure": "MnP type", "space_group": "Pnma (62)", "r²SCAN lattice constants, Å": [5.54, 3.259, 6.265], "r²SCAN bulk modulus, GPa": 242, "supercell": "96 sites, at least 11.61 Å from their images", "formation energy, eV per atom": {"r²SCAN": -0.73, "PBEsol": -0.73, "RPBE": -0.66, "optB86b-vdW": -0.65}, "r²SCAN mean Bader charges, e": {"Ir": -1.32, "Si": 1.32}, "r²SCAN chemical potentials, in eV from the pure elements'": {"Ir-rich": {"Ir": 0.0, "Si": -1.46}, "Si-rich": {"Ir": -1.46, "Si": 0.0}}}, "values": {"migration barrier, eV": {"r²SCAN": 1.25, "PBEsol": 1.13, "RPBE": 1.24, "optB86b-vdW": 1.15}, "solution energy, eV": {"r²SCAN": 1.59, "PBEsol": 1.84, "RPBE": 1.5, "optB86b-vdW": 1.48}, "highest saddle over the guest's own element, eV": {"r²SCAN": 2.84, "PBEsol": 2.98, "RPBE": 2.74, "optB86b-vdW": 2.63}, "directions": "That barrier is for travel along [0 1 0] or any equivalent.", "migration barrier within the (1 0 0) plane or any equivalent, eV": {"r²SCAN": 1.75, "PBEsol": 1.67, "RPBE": 1.7, "optB86b-vdW": 1.63}, "migration barrier in all three dimensions, eV": {"r²SCAN": 2.18, "PBEsol": 1.96, "RPBE": 2.02, "optB86b-vdW": 2.09}, "with the guest never resting on a host atom's site": {"lowest such form over the lowest of all, eV": {"r²SCAN": 0.85, "PBEsol": 0.83, "RPBE": 0.88, "optB86b-vdW": 0.88}, "migration barrier from that form, eV": {"r²SCAN": 0.9, "PBEsol": 0.84, "RPBE": 0.82, "optB86b-vdW": 0.75}}, "agreement": "r²SCAN, PBEsol, RPBE and optB86b-vdW put the migration barrier from 1.13 to 1.25 eV, a spread of 10% of r²SCAN's value."}, "rates": {"about": "Each is log₁₀ of a rate in s⁻¹, as ν exp(−E/kT) with that functional's energy. ν is 4.4 THz, the frequency in a sine-shaped well of the limiting hop's r²SCAN height, length and mass. That leaves out the entropy and the number of equivalent hops, which can add two or more decades, and an error of 0.1 eV is 0.75 decades at 400 °C.", "one interstitial's passages over the highest saddle": {"100 °C": {"r²SCAN": -4.2, "PBEsol": -2.7, "RPBE": -4.1, "optB86b-vdW": -2.9}, "400 °C": {"r²SCAN": 3.3, "PBEsol": 4.2, "RPBE": 3.4, "optB86b-vdW": 4.0}, "800 °C": {"r²SCAN": 6.8, "PBEsol": 7.3, "RPBE": 6.8, "optB86b-vdW": 7.2}}}, "the lowest form, in r²SCAN": {"form": "The guest is on a site of Ir, 0.13 Å from its centre. An atom of Ir (2.6 Å from the guest) lies off the sites, 2.23 Å from an atom of Si.", "guest's nearest atoms' distances, Å": {"Ir": [2.6, 2.81, 2.85, 2.89, 2.9], "Si": [2.61, 2.64, 2.64, 2.82, 2.83, 2.86]}, "guest's Bader charge, e": 1.64, "guest's Bader volume, Å³": 5.1, "guest's moment, μB": 0.0, "relaxation volume, Å³": 23.1, "atoms around the guest (x y z from it, Å)": "Ir -0.97 -0.01 2.41; Si -1.91 -0.01 -1.77; Si 1.87 1.69 -0.80; Si 1.86 -1.70 -0.80; Ir 2.74 0.00 0.63; Si -1.01 2.08 1.62; Si -1.01 -2.10 1.62; Ir -2.81 -0.01 0.51; Si 1.31 -0.01 2.54; Ir 0.02 1.61 -2.40; Ir 0.02 -1.62 -2.40; Ir 0.08 3.39 0.08; Ir 0.08 -3.41 0.08"}, "the highest saddle, in r²SCAN": {"on a hop in which": "an atom of Si moves 1.46 Å", "that atom's nearest atoms' distances, Å": {"Ir": [2.26, 2.32, 2.35, 2.49], "Mg": [2.41], "Si": [2.87]}, "guest's nearest atoms' distances, Å": {"Si": [2.39, 2.41, 2.43, 2.45], "Ir": [2.46, 2.49, 2.58, 2.62, 2.62, 2.73]}, "guest's Bader charge, e": 1.6, "guest's Bader volume, Å³": 4.1, "guest's moment, μB": 0.0, "relaxation volume, Å³": 18.8, "atoms around the guest (x y z from it, Å)": "Si 0.14 -2.16 -1.00; Si 0.01 1.48 -1.90; Si -0.72 -0.19 2.31; Si 2.44 -0.20 0.07; Ir -1.67 1.62 0.81; Ir 1.22 1.64 1.43; Ir -1.68 -0.35 -1.94; Ir 1.16 -1.98 1.25; Ir -1.63 -1.91 0.76; Ir 1.09 -0.49 -2.46; Si -3.37 -0.19 -0.17"}, "path": {"about": "Energies here are r²SCAN's with the quicker settings, over form A, which is the lowest with the final ones. These hops can be repeated without end, and each round advances the guest by 3.26 Å along [0 1 0] on average.", "forms": {"A": {"energy, eV": 0.0, "form": "The guest is on a site of Ir, 0.13 Å from its centre. An atom of Ir (2.6 Å from the guest) lies off the sites, 2.23 Å from an atom of Si."}, "B": {"energy, eV": 0.86, "form": "The guest is on a site of Si, 0.22 Å from its centre. An atom of Si (2.4 Å from the guest) lies off the sites, 2.33 Å from an atom of Si."}, "C": {"energy, eV": 0.99, "form": "The guest lies off the sites, 1.26 Å from the nearest. Empty or shared site: Si (1.3 Å from the guest). An atom of Si (2.5 Å from the guest) lies off the sites, 2.26 Å from an atom of Ir."}, "D": {"energy, eV": 0.98, "form": "The guest lies off the sites, 1.96 Å from the nearest."}}, "hops": [{"from": "B", "to": "C", "in which": "the guest moves 1.17 Å", "top, eV": 1.07}, {"from": "C", "to": "D", "in which": "an atom of Si moves 1.46 Å", "top, eV": 1.22}, {"from": "D", "to": "C", "in which": "an atom of Si moves 1.46 Å", "top, eV": 1.22}, {"from": "C", "to": "B", "in which": "the guest moves 1.17 Å", "top, eV": 1.07}]}, "run_times": ["r²SCAN relaxation of the perfect supercell, in our DFT code (96 atoms): 40 s on 16 vCPUs (AMD EPYC).", "r²SCAN single points at the full cutoff, on the fine mesh with a search for lower electronic states, and on the coarse mesh, in our DFT code, 8 runs (96 to 97 atoms): 30 to 37 s each on one H100.", "single points in PBEsol, RPBE, optB86b-vdW, in our DFT code, 2 runs (96 to 97 atoms): 12 to 37 s each on one H100.", "relaxations of a reference crystal or molecule in each functional, in our DFT code, 8 runs (1 to 8 atoms): 7 to 105 s each on 8 vCPUs (AMD EPYC, AMD EPYC 9755).", "a search for forms and paths with the learned potential PET-OMat-S 1.0, which only proposes structures (97 atoms): 459 s on 8 vCPUs (Intel Xeon).", "a stretch of the search for the lowest path, which is many r²SCAN relaxations and elastic bands, in our DFT code (97 atoms): 259 s on one H100."]}